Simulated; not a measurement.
{"formula": "Ba2Ga2O5", "space_group": "Imma", "property": "elastic stiffness", "method": {"name": "r²SCAN, from the stresses under small strains with the atoms relaxed, at 0 K", "program": "dft", "known_error": "In our tests of r²SCAN on semiconductors and insulators without moments, the bulk modulus was typically 6% from the measured one (167 crystals), and the shear modulus 4%, mostly too high (57)."}, "notes": ["The remaining notes are on the crystal's structure and ground state.", "The gap in r²SCAN is typically 20 to 30% too narrow, by our tests."], "caution": "Some of these results are doubtful; see the notes after them.", "values": {"bulk_modulus_GPa": null, "shear_modulus_GPa": null, "young_modulus_GPa": null, "poisson_ratio": null, "elastically_stable": null, "elastic_constants_GPa": null, "density_g_per_cm3": 6.31}, "structure": {"cell": {"a": 5.769, "b": 15.347, "c": 5.87}, "sites": [["Ba", "8h", 0, 0.1176, 0.5007], ["Ga", "4a", 0, 0, 0], ["Ga", "4e", 0, 0.25, 0.0579], ["O", "4c", 0.25, 0.25, 0.25], ["O", "8g", 0.25, 0.0073, 0.25], ["O", "8h", 0, 0.1392, 0.9424]], "relaxed_in": "r²SCAN", "starting_structure": "a guess, made by putting other elements into another crystal's structure, and relaxing or resizing it with learned potentials"}, "ground_state": {"method": "r²SCAN", "program": "dft", "energy_above_hull_meV_per_atom": 100, "magnetic_order": "none"}, "notes_on_the_results": {"notes": ["A strain of about 1% moves atoms by up to 0.20 Å, and that cell ends about 4 meV per atom below the relaxed crystal. So the crystal is unstable, or only a small barrier keeps it from a lower structure, and there are no reliable elastic constants. Atoms of the site O2, counting that element's sites in the structure's order, move furthest, one of them roughly along [101], under the strain ε₃ = +1%, ε₆ = −1.5% (x along a and y in the plane of a and b).", "A linear fit to the stresses all the same gives, in GPa, C₁₁ = 230, C₁₂ = 78.6, C₁₃ = 31.0, C₂₂ = 154, C₂₃ = 86.4, C₃₃ = 150, C₄₄ = 7.5, C₅₅ = 42.3, C₆₆ = 65.3 (atoms relaxed under strains of about 1%, x along a and y in the plane of a and b). Hill's mean of those gives a bulk modulus of 102 GPa and a shear modulus of 34.2 GPa. These numbers may be far off, and don't count as results.", "That fit includes the lower structure's stress, so its numbers aren't this crystal's.", "The remaining notes are on the crystal's structure and ground state.", "Learned potentials relaxed some other structures of this formula and put them higher, and DFT didn't calculate them, so one may still be lower."]}, "run_times": {"this_property": ["r²SCAN relaxation in a fixed cell for the elastic constants, 6 runs (18 atoms, 75 k-points): from 13 s to 43 s (both of those: 6 steps) on 16 vCPUs, summing to 2.4 min."]}}